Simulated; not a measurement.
{"property": "wetting of a surface by a metal: the energies of its first pseudomorphic layers", "metal": "Ti", "substrate": "Re(0001)", "series": ["Whole layers on Re(0001), by the metal", "Whole layers of Ti, by the substrate"], "slab": "The slab was cut from the bulk crystal, and its lowest 2 atoms are held. Its cell has 8 atoms.", "method": "Plane-wave PAW DFT, with a dipole correction, a 17×17 k-mesh and 0.15 eV of Gaussian smearing, from which the energies are extrapolated to none. r²SCAN+rVV10 (cutoff 450 eV) chose the structures. PBEsol (420 eV), rev-vdW-DF2 (420 eV) and RPBE (420 eV) relaxed those again wherever they give a value, with no wider search. Each of these has its own lattice constant, with r²SCAN+rVV10's c/a. In the DFT code each final energy had a search for lower electronic states with collinear spins, which doesn't try every magnetic order. There is no spin–orbit, zero-point or thermal term, and no vibrations were calculated. The free atom is in each method's lowest state, which needn't be the real atom's.", "search": "Each layer has one atom in the face's smallest cell. It was relaxed from each deep hollow of the best stack so far. Each method then relaxed the best again from a shifted start with no symmetry, while the other places may be saddles. The buried layer began as the first, with its atom and the substrate's top one swapped. The face's smallest cell allows nothing with a longer period, such as a slightly denser or looser layer, a dislocation, a ripple, or an alloy or antiferromagnetic order within a layer, any of which could lie lower. The clean face is unreconstructed too, which favours wetting where the real one reconstructs.", "definitions": "A layer's energy is the best stack's with it less the best without it, for each atom, over the unstrained bulk metal. If the first is negative, a whole layer is lower than large islands on this bare surface, so the metal wets it in equilibrium. If it's positive, this pseudomorphic layer alone doesn't wet.", "known_errors": "This method missed our own mark against measurements. In r²SCAN+rVV10 the first layer's sign gave the observed growth in 29 of 35 pairs, and wrongly said 'wets' in 1 and 'does not wet' in 5, while guessing that metals alone are wetted gets 29. Most of the latter misses are cobalt's. Real growth needn't be in equilibrium, and no nitride or carbide was among those pairs. On twelve of their own faces, metals' layers, which should be zero, were within 0.04 eV of it (about 1% of their cohesive energies). The smallest cell can hold a layer that isn't stable. Growing a stack layer by layer can miss a lower one. ", "layers'_energies_over_the_bulk_metal_eV": {"layer 1": {"r²SCAN+rVV10": -0.32, "PBEsol": -0.34, "rev-vdW-DF2": -0.34, "RPBE": -0.23}, "layer 2": {"r²SCAN+rVV10": 0.11, "PBEsol": 0.1, "rev-vdW-DF2": 0.09, "RPBE": 0.13}, "layer 3": {"r²SCAN+rVV10": 0.14, "PBEsol": 0.11, "rev-vdW-DF2": 0.11, "RPBE": 0.13}}, "agreement_on_the_sign": {"layer 1": "all 4 methods agree", "layer 2": "all 4 methods agree", "layer 3": "all 4 methods agree"}, "first_layer's_change_of_the_surface_energy_J_per_m2": {"r²SCAN+rVV10": -0.78, "PBEsol": -0.84, "rev-vdW-DF2": -0.81, "RPBE": -0.55}, "first_layer's_binding_against_free_atoms_eV": {"r²SCAN+rVV10": 5.19, "PBEsol": 6.17, "rev-vdW-DF2": 5.72, "RPBE": 5.04}, "first_layer_buried_under_the_substrate's_top_layer_over_lying_on_it_eV": {"r²SCAN+rVV10": 0.06, "PBEsol": 0.11, "rev-vdW-DF2": 0.07, "RPBE": 0.04}, "free_atom's_unpaired_electrons": {"r²SCAN+rVV10": 4.0, "PBEsol": 4.0, "rev-vdW-DF2": 3.5, "RPBE": 3.7}, "bulk_metal_cohesive_energy_eV": {"r²SCAN+rVV10": 4.87, "PBEsol": 5.82, "rev-vdW-DF2": 5.38, "RPBE": 4.81}, "in_r²SCAN+rVV10": {"surface_cell_ang": [[2.752, 0.0], [1.376, 2.383]], "bulk_metal": "hcp, with a = 2.928 Å and c = 4.625 Å", "principal_strains_of_the_layers_percent": {"against its own hcp (0001)": [-6.0, -6.0]}, "clean_slab": {"work_function_eV": 5.07}, "with 1 layer": {"neighbours_beneath_from_the_first_layer_up": ["2 Re at 2.63 Å"], "top_layer's_other_places_over_this_one_eV": {"3 Re at 2.81 Å, and straight above Re at a depth of 4.47 Å": 0.14}, "bader_charges_from_the_first_layer_up_e": [0.47], "Hirshfeld_moments_from_the_first_layer_up_muB": [0.78], "top_layer's_d_band_centre_within_-10_to_8_eV_of_the_Fermi_level_eV": 1.32, "work_function_eV": 4.4, "atoms_ang": ["Re 0.000 0.000 2.000", "Re 2.752 1.589 4.226", "Re 0.000 0.000 6.484", "Re 2.749 1.590 8.678", "Re -0.006 0.004 10.937", "Re 2.744 1.594 13.135", "Re 0.004 -0.002 15.389", "Re 2.769 1.578 17.573", "Ti 6.189 2.779 19.813"]}, "with 2 layers": {"neighbours_beneath_from_the_first_layer_up": ["2 Re at 2.69 Å", "2 Ti at 2.80 Å and 1 Ti at 2.84 Å"], "top_layer's_other_places_over_this_one_eV": {"1 Ti at 2.77 Å and 2 Ti at 2.78 Å": 0.06}, "Hirshfeld_moments_from_the_first_layer_up_muB": [-0.13, 1.1], "top_layer's_d_band_centre_within_-10_to_8_eV_of_the_Fermi_level_eV": 1.33, "work_function_eV": 4.34, "atoms_ang": ["Re 0.000 0.000 2.000", "Re 2.752 1.589 4.226", "Re 0.001 0.001 6.488", "Re 2.749 1.592 8.674", "Re -0.006 0.007 10.944", "Re 2.749 1.595 13.130", "Re 0.001 0.004 15.400", "Re 2.778 1.579 17.567", "Ti 6.156 2.808 19.879", "Ti 7.498 3.624 22.203"]}, "with 3 layers": {"neighbours_beneath_from_the_first_layer_up": ["2 Re at 2.68 Å", "1 Ti at 2.90 Å, 1 Ti at 2.91 Å and 1 Ti at 2.99 Å", "2 Ti at 2.83 Å and 1 Ti at 2.85 Å, and straight above Ti at a depth of 4.81 Å"], "top_layer's_other_places_over_this_one_eV": {"1 Ti at 2.83 Å, 1 Ti at 2.84 Å and 1 Ti at 2.85 Å": 0.02}, "Hirshfeld_moments_from_the_first_layer_up_muB": [0.04, -0.07, 1.18], "top_layer's_d_band_centre_within_-10_to_8_eV_of_the_Fermi_level_eV": 1.3, "work_function_eV": 4.32, "atoms_ang": ["Re 0.000 0.000 2.000", "Re 2.752 1.589 4.226", "Re 0.000 0.001 6.486", "Re 2.746 1.591 8.676", "Re -0.009 0.004 10.942", "Re 2.742 1.592 13.133", "Re -0.006 0.003 15.396", "Re 2.766 1.579 17.569", "Ti 6.175 2.791 19.867", "Ti 7.466 3.638 22.329", "Ti 10.241 5.210 24.680"]}, "with the buried layer": {"top_atoms_ang": ["Re 2.765 1.581 13.163", "Re -0.032 0.018 15.344", "Ti 3.488 1.163 17.633", "Re 4.181 2.352 19.760"]}}, "run_times": ["r²SCAN+rVV10 relaxation of a bulk metal in the DFT code, 2 runs (2 atoms): 12 to 15 s each on 8 vCPUs (AMD EPYC).", "r²SCAN+rVV10 relaxation of a clean slab (8 atoms): 96 s on 16 vCPUs (AMD EPYC).", "r²SCAN+rVV10 relaxation of whole layers, with the search for lower states, in the DFT code, 10 runs (9 to 11 atoms): 285 to 1,161 s each on 8 vCPUs (AMD EPYC).", "r²SCAN+rVV10 relaxation of whole layers from a shifted start, with no symmetry, in the DFT code, 4 runs (9 to 11 atoms): 66 to 281 s each on 8 vCPUs (AMD EPYC).", "PBEsol relaxation of a bulk metal in the DFT code, 2 runs (2 atoms): 9 s each on 8 vCPUs (AMD EPYC).", "PBEsol relaxation of a clean slab (8 atoms): 9 s on 16 vCPUs (AMD EPYC).", "PBEsol relaxation of whole layers, with the search for lower states, in the DFT code, 4 runs (9 to 11 atoms): 119 to 409 s each on 8 vCPUs (AMD EPYC).", "PBEsol relaxation of whole layers from a shifted start, with no symmetry, in the DFT code, 4 runs (9 to 11 atoms): 47 to 202 s each on 8 vCPUs (AMD EPYC).", "rev-vdW-DF2 relaxation of a bulk metal in the DFT code, 2 runs (2 atoms): 9 to 11 s each on 8 vCPUs (AMD EPYC).", "rev-vdW-DF2 relaxation of a clean slab (8 atoms): 9 s on 16 vCPUs (AMD EPYC).", "rev-vdW-DF2 relaxation of whole layers, with the search for lower states, in the DFT code, 4 runs (9 to 11 atoms): 166 to 300 s each on 8 vCPUs (AMD EPYC, Intel Xeon).", "rev-vdW-DF2 relaxation of whole layers from a shifted start, with no symmetry, in the DFT code, 4 runs (9 to 11 atoms): 57 to 83 s each on 8 vCPUs (AMD EPYC, Intel Xeon).", "RPBE relaxation of a bulk metal in the DFT code, 2 runs (2 atoms): 8 to 9 s each on 8 vCPUs (AMD EPYC).", "RPBE relaxation of a clean slab (8 atoms): 6 s on 16 vCPUs (AMD EPYC).", "RPBE relaxation of whole layers, with the search for lower states, in the DFT code, 4 runs (9 to 11 atoms): 107 to 313 s each on 8 vCPUs (AMD EPYC).", "RPBE relaxation of whole layers from a shifted start, with no symmetry, in the DFT code, 4 runs (9 to 11 atoms): 60 to 226 s each on 8 vCPUs (AMD EPYC).", "r²SCAN+rVV10 single point of a clean slab, with the search for lower states, in the DFT code (8 atoms): 92 s on 16 vCPUs (AMD EPYC).", "r²SCAN+rVV10 states of a free atom in the DFT code (1 atoms): 146 s on 8 vCPUs (AMD EPYC).", "PBEsol single point of a clean slab, with the search for lower states, in the DFT code (8 atoms): 35 s on 16 vCPUs (AMD EPYC).", "PBEsol states of a free atom in the DFT code (1 atoms): 24 s on 8 vCPUs (AMD EPYC).", "rev-vdW-DF2 single point of a clean slab, with the search for lower states, in the DFT code (8 atoms): 41 s on 16 vCPUs (AMD EPYC).", "rev-vdW-DF2 states of a free atom in the DFT code (1 atoms): 72 s on 8 vCPUs (AMD EPYC).", "RPBE single point of a clean slab, with the search for lower states, in the DFT code (8 atoms): 48 s on 16 vCPUs (AMD EPYC).", "RPBE states of a free atom in the DFT code (1 atoms): 65 s on 8 vCPUs (AMD EPYC)."]}